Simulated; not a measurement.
{"material": "P4₁2₁2 MgAs₄(100) on F-43m AlAs(110)", "family": "junctions of semiconductors and insulators", "design": {"substrate": "AlAs", "film": "MgAs4", "fit": 1}, "method": "One abrupt interface between two stoichiometric slabs in vacuum, at 0 K, with the film strained to the substrate. Indices are on the axes of each space group's standard setting. Each crystal was relaxed beforehand in r²SCAN+rVV10 in VASP. The learned potential PET-MAD ranked its faces and endings, and with D3 chose the arrangement, and but for magnetic metals and some other magnets set the film's thinning and inner displacements and each slab's far face, which DFT holds as they are. r²SCAN+rVV10 in our DFT code (PAW, 480 eV, dipole correction) relaxed up to 6 Å on each side of the interface, and the same atoms of each slab alone, for up to three pairs of endings. The values are those of the pair with the highest work of separation less the cost of its two cuts, which is the potential's less what the bare slabs gain in DFT. Band edges are those of the unstrained bulk crystals in HSE06, plus any spin–orbit shift from r²SCAN in VASP, lined up by the atoms' potentials in each slab's middle, and followed to the interface along any field there.", "check_against_measurements": {"summary": "The valence offsets were compared with published measurements on 103 pairs, whatever face was measured, and the conduction offsets on 40, many of them derived from measured gaps. They were 0.91 and 0.93 eV off (root mean square). Half of the valence offsets were within 0.38 eV, but 19 missed by over 1 eV, and the worst by 3.9 eV. Sorted afterwards, those with a face that is said to be made neutral by a partly filled plane, or with a warning of a field, did no better than predicting no change, and those with a gap of over 6 eV were about 1.2 eV off. The work and the dipole are unchecked. About a fifth of the library was added after this comparison: most of its magnets, ordered alloys and semimetals, every crystal of over 24 atoms, and those with Pr, Nd or a noble gas.", "properties": {"valence offset": {"bar": "missed, with a mean error in a change of 0.92 eV, against a bar of 0.35 and 1.76 for predicting no change", "least_change_taken_as_resolved": "0.95 eV"}, "conduction offset": {"bar": "missed, with a mean error in a change of 0.70 eV, against a bar of 0.35 and 1.42 for predicting no change", "least_change_taken_as_resolved": "0.95 eV"}}}, "known_limit": "An outer plane is only partly filled on MgAs₄(100) (which keeps As of a plane of As₃). Such a face's bare levels may be far from a real surface's, and so may the line-up where the crystals hardly bond. The comparison with measurements didn't count these among its partly filled polar planes. Our DFT code often warns that a k-mesh, which is shifted off Γ, lacks the crystal's symmetry. For 107 bulk crystals with that warning, the HSE06 gaps were within 0.1 eV of VASP's. Its effect on the slabs is untested.", "warnings": ["Nothing tests whether the two crystals would react, or whether this interface could be grown. Other faces, endings or oxygen contents can give very different values."], "caution": "Some of these results are doubtful; see the notes after them.", "substrate": {"formula": "AlAs", "space_group": "F-43m", "lattice_lengths_A": [5.667, 5.667, 5.667], "face": "(110)", "cells_in_the_ending": 1, "outer_planes_before_relaxing": "AlAs, AlAs at 2.0 Å", "hse06_gap_eV": 1.98, "r2scan_rvv10_gap_without_spin_orbit_coupling_eV": 1.76, "spin_orbit_coupling_included": true, "bare_ionisation_energy_eV": 5.74, "bare_electron_affinity_eV": 3.76}, "film": {"formula": "MgAs4", "space_group": "P4_12_12", "lattice_lengths_A": [5.401, 5.401, 15.846], "face": "(100)", "cells_in_the_ending": 1, "outer_planes_before_relaxing": "Mg, As at 0.9 Å, As₂ at 1.5 Å, As at 2.0 Å", "note": "The lattice lengths are the unstrained crystal's, and the bare levels the strained film's.", "hse06_gap_eV": 1.4, "r2scan_rvv10_gap_without_spin_orbit_coupling_eV": 1.08, "spin_orbit_coupling_included": true, "bare_ionisation_energy_eV": 5.0, "bare_electron_affinity_eV": 3.6}, "fit": "1 cell of MgAs₄(100) on 4 of AlAs(110), with [010] along [001], in 90.8 Å² and 162 atoms; the film is strained by +4.9% and +1.2% in the plane and −2.5% along its normal", "values": {"valence_offset_eV": 0.63, "conduction_offset_eV": 0.05, "work_of_separation_J_per_m2": 0.82, "shortest_distance_across_A": 2.42, "interface_dipole_eV": -0.11, "alignment": "between types I and II, as the two conduction edges are nearly level"}, "standard_errors": {}, "definitions": {"valence_offset_eV": "The film's valence edge less the substrate's.", "conduction_offset_eV": "The film's conduction edge less the substrate's.", "work_of_separation_J_per_m2": "The energy to part the interface into two relaxed slabs, with the film still strained.", "shortest_distance_across_A": "The shortest distance between an atom of the substrate and one of the film.", "interface_dipole_eV": "How far joining raises the film's levels against the substrate's, from where a common vacuum level puts them."}, "search": ["the learned potential PET-MAD, with D3's dispersion, relaxed 32 placings of 2 pairs of endings, and has a work of separation of 0.81 J/m² for this one", "AlAs ends, before relaxing and in one cell of its face, in AlAs, AlAs at 2.0 Å", "MgAs₄ ends, before relaxing and in one cell of its face, in Mg, As at 0.9 Å, As₂ at 1.5 Å, As at 2.0 Å", "MgAs₄ is chiral, and the search may have laid it in either hand"], "other_endings": ["in the same DFT with MgAs₄ ending in Mg, As at 1.1 Å, As at 1.5 Å, As at 2.0 Å, which ranks 0.18 J/m² behind: valence offset −0.28 eV, conduction offset −0.86 eV, dipole −0.77 eV and work of separation 0.58 J/m² (its joined cell's furthest atom, of Mg, moved 0.81 Å; less sure, for states deep in a bare slab's gap)"], "bonding": "shortest distance across 2.42 Å (As–Al, the film's atom first); contacts within 1.17 times their covalent radii and 0.7 Å of both atoms' shortest: As–Al 2.2 per nm² at 2.42–2.50 Å, Mg–As 1.1 per nm² at 2.51 Å, As–As 1.1 per nm² at 2.51 Å", "structure": {"cell_A": [[0.0, 5.667, 0.0], [-16.029, 0.0, 0.0], [0.0, 0.0, 56.0]], "symbols": "Al As Al As Al As Al As Al As Al As Al As Al As Al As Al As Al As Al As Al As Al As Al As Al As Al As Al As Al As Al As Al As Al As Al As Al As Al As Al As Al As Al As Al As Al As Al As Al As Al As Al As Al As Al As Mg As As As As Mg As As As As As As As As Mg Mg As As As As As As As As Mg Mg As As As As As As As As Mg Mg As As As As As As As As Mg Mg As As As As As As As As Mg Mg As As As As As As As As Mg Mg As As As As As As As As Mg Mg As As As As As As As As Mg As As As As Mg", "substrate_atoms": 72, "positions_from_the_learned_potential_A": [[-12.03, 5.24, 7.85], [-10.02, 4.08, 7.17], [-10.02, 2.85, 9.3], [-12.02, 1.43, 9.41], [-12.02, 5.65, 11.41], [-10.02, 4.22, 11.37], [-10.02, 2.83, 13.39], [-12.02, 1.42, 13.39], [-12.02, 0.0, 15.4], [-10.02, 4.25, 15.4], [-10.02, 2.83, 17.4], [-12.02, 1.42, 17.4], [-11.98, 5.67, 19.4], [-10.0, 4.23, 19.45], [-10.02, 2.86, 21.52], [-11.97, 1.41, 21.42], [-11.89, 5.67, 23.44], [-9.99, 4.11, 23.66], [-8.02, 5.24, 7.85], [-6.01, 4.08, 7.17], [-6.01, 2.85, 9.3], [-8.02, 1.43, 9.41], [-8.01, 5.65, 11.41], [-6.01, 4.22, 11.37], [-6.01, 2.83, 13.39], [-8.01, 1.42, 13.39], [-8.01, 0.0, 15.4], [-6.01, 4.25, 15.4], [-6.01, 2.83, 17.4], [-8.01, 1.42, 17.4], [-8.02, 0.01, 19.39], [-6.03, 4.24, 19.43], [-6.05, 2.9, 21.5], [-8.02, 1.43, 21.43], [-8.0, 5.28, 23.02], [-6.06, 4.04, 23.7], [-4.01, 5.24, 7.85], [-2.01, 4.08, 7.17], [-2.0, 2.85, 9.3], [-4.01, 1.43, 9.41], [-4.01, 5.65, 11.41], [-2.0, 4.22, 11.37], [-2.0, 2.83, 13.39], [-4.01, 1.42, 13.39], [-4.01, 0.0, 15.4], [-2.0, 4.25, 15.4], [-2.0, 2.83, 17.4], [-4.01, 1.42, 17.4], [-4.04, 5.66, 19.38], [-2.03, 4.25, 19.42], [-2.02, 2.8, 21.4], [-4.05, 1.44, 21.4], [-4.2, 5.35, 23.03], [-2.07, 4.23, 23.44], [-0.0, 5.24, 7.85], [-14.03, 4.08, 7.17], [-14.02, 2.85, 9.3], [-0.0, 1.43, 9.41], [-16.03, 5.65, 11.41], [-14.02, 4.22, 11.37], [-14.03, 2.83, 13.39], [0.0, 1.42, 13.39], [0.0, 0.0, 15.4], [-14.03, 4.25, 15.4], [-14.03, 2.83, 17.4], [-16.03, 1.42, 17.4], [-0.01, 5.65, 19.37], [-14.01, 4.27, 19.34], [-13.97, 2.82, 21.28], [-0.01, 1.44, 21.35], [-16.03, 5.57, 23.23], [-13.96, 4.34, 23.12], [-2.07, 5.37, 48.51], [-16.0, 3.77, 48.83], [-12.84, 5.42, 47.98], [-4.32, 4.25, 48.07], [-1.22, 2.09, 47.6], [-5.7, 0.24, 46.51], [-14.84, 4.77, 46.92], [-12.04, 1.43, 46.56], [-2.86, 3.44, 46.29], [-7.83, 2.01, 46.16], [-15.94, 1.03, 45.83], [-10.54, 5.37, 45.69], [-3.78, 1.46, 45.22], [-6.66, 3.81, 45.02], [-13.89, 2.67, 44.96], [-1.84, 5.41, 44.37], [-9.04, 1.1, 44.27], [-11.85, 4.27, 43.92], [-5.13, 2.53, 43.55], [-15.88, 3.76, 43.45], [-7.85, 4.9, 43.2], [-13.12, 0.47, 43.01], [-3.87, 4.42, 42.8], [-1.07, 1.92, 42.43], [-9.87, 3.22, 42.29], [-5.84, 0.38, 41.73], [-14.64, 4.75, 41.61], [-11.87, 1.59, 41.24], [-2.6, 3.31, 41.03], [-7.85, 2.06, 40.84], [-15.87, 0.94, 40.56], [-10.61, 5.36, 40.38], [-3.83, 1.41, 40.16], [-6.63, 3.91, 39.8], [-13.86, 2.62, 39.66], [-1.86, 5.45, 39.11], [-9.09, 1.08, 38.98], [-11.86, 4.25, 38.61], [-5.11, 2.52, 38.4], [-15.89, 3.77, 38.21], [-7.85, 4.9, 37.93], [-13.12, 0.47, 37.75], [-3.87, 4.42, 37.53], [-1.07, 1.92, 37.16], [-9.87, 3.22, 37.03], [-5.84, 0.38, 36.47], [-14.64, 4.75, 36.35], [-11.87, 1.59, 35.97], [-2.6, 3.31, 35.77], [-7.85, 2.06, 35.58], [-15.87, 0.94, 35.3], [-10.61, 5.36, 35.12], [-3.83, 1.41, 34.9], [-6.63, 3.91, 34.54], [-13.86, 2.62, 34.4], [-1.86, 5.45, 33.84], [-9.09, 1.08, 33.71], [-11.86, 4.25, 33.35], [-5.11, 2.52, 33.14], [-15.89, 3.77, 32.95], [-7.85, 4.9, 32.67], [-13.12, 0.47, 32.48], [-3.87, 4.42, 32.27], [-1.07, 1.92, 31.9], [-9.87, 3.22, 31.77], [-5.84, 0.38, 31.21], [-14.64, 4.75, 31.09], [-11.87, 1.59, 30.71], [-2.6, 3.31, 30.51], [-7.85, 2.08, 30.23], [-15.88, 0.93, 30.05], [-10.52, 5.4, 29.92], [-3.94, 1.51, 29.6], [-6.69, 3.99, 29.16], [-13.87, 2.63, 29.27], [-2.04, 5.52, 28.63], [-9.09, 1.07, 28.38], [-11.83, 4.2, 28.26], [-5.17, 2.62, 27.77], [-0.03, 3.84, 28.04], [-7.85, 4.96, 27.25], [-12.9, 0.54, 27.46], [-3.84, 4.47, 26.85], [-1.16, 2.0, 26.82], [-9.95, 3.38, 26.47], [-14.63, 4.87, 26.4], [-11.6, 1.34, 25.54], [-2.92, 2.82, 25.33], [-15.58, 1.13, 25.27], [-13.61, 2.83, 25.07]], "relaxed_positions_A": [[-12.03, 5.24, 7.85], [-10.02, 4.08, 7.17], [-10.02, 2.85, 9.3], [-12.02, 1.43, 9.41], [-12.02, 5.65, 11.41], [-10.02, 4.22, 11.37], [-10.02, 2.83, 13.39], [-12.02, 1.42, 13.39], [-12.02, 0.0, 15.4], [-10.02, 4.25, 15.4], [-10.02, 2.83, 17.4], [-12.02, 1.42, 17.4], [-11.98, 5.67, 19.41], [-9.99, 4.23, 19.44], [-10.02, 2.87, 21.52], [-11.97, 1.42, 21.42], [-11.88, 5.67, 23.44], [-10.0, 4.09, 23.66], [-8.02, 5.24, 7.85], [-6.01, 4.08, 7.17], [-6.01, 2.85, 9.3], [-8.02, 1.43, 9.41], [-8.01, 5.65, 11.41], [-6.01, 4.22, 11.37], [-6.01, 2.83, 13.39], [-8.01, 1.42, 13.39], [-8.01, 0.0, 15.4], [-6.01, 4.25, 15.4], [-6.01, 2.83, 17.4], [-8.01, 1.42, 17.4], [-8.02, 0.01, 19.41], [-6.03, 4.23, 19.43], [-6.04, 2.89, 21.51], [-8.02, 1.42, 21.44], [-8.01, 5.27, 23.05], [-6.06, 4.04, 23.71], [-4.01, 5.24, 7.85], [-2.01, 4.08, 7.17], [-2.0, 2.85, 9.3], [-4.01, 1.43, 9.41], [-4.01, 5.65, 11.41], [-2.0, 4.22, 11.37], [-2.0, 2.83, 13.39], [-4.01, 1.42, 13.39], [-4.01, 0.0, 15.4], [-2.0, 4.25, 15.4], [-2.0, 2.83, 17.4], [-4.01, 1.42, 17.4], [-4.04, 5.66, 19.4], [-2.03, 4.25, 19.42], [-2.03, 2.81, 21.41], [-4.06, 1.43, 21.43], [-4.18, 5.41, 23.16], [-2.06, 4.23, 23.45], [-0.0, 5.24, 7.85], [-14.03, 4.08, 7.17], [-14.02, 2.85, 9.3], [-0.0, 1.43, 9.41], [-16.03, 5.65, 11.41], [-14.02, 4.22, 11.37], [-14.03, 2.83, 13.39], [0.0, 1.42, 13.39], [0.0, 0.0, 15.4], [-14.03, 4.25, 15.4], [-14.03, 2.83, 17.4], [-16.03, 1.42, 17.4], [-0.01, 5.65, 19.38], [-14.01, 4.27, 19.34], [-13.98, 2.82, 21.3], [-0.02, 1.44, 21.35], [-16.03, 5.59, 23.25], [-13.95, 4.37, 23.11], [-2.06, 5.38, 48.55], [-15.99, 3.78, 48.86], [-12.84, 5.43, 48.02], [-4.31, 4.26, 48.1], [-1.22, 2.1, 47.64], [-5.69, 0.25, 46.55], [-14.84, 4.78, 46.96], [-12.04, 1.44, 46.6], [-2.85, 3.45, 46.33], [-7.82, 2.02, 46.2], [-15.94, 1.04, 45.87], [-10.53, 5.38, 45.72], [-3.77, 1.47, 45.25], [-6.65, 3.81, 45.06], [-13.89, 2.68, 44.99], [-1.84, 5.41, 44.41], [-9.04, 1.1, 44.3], [-11.85, 4.27, 43.96], [-5.13, 2.54, 43.59], [-15.87, 3.77, 43.49], [-7.85, 4.91, 43.23], [-13.12, 0.48, 43.04], [-3.87, 4.43, 42.83], [-1.07, 1.93, 42.46], [-9.86, 3.22, 42.33], [-5.83, 0.39, 41.77], [-14.64, 4.76, 41.65], [-11.86, 1.6, 41.27], [-2.59, 3.32, 41.07], [-7.84, 2.07, 40.87], [-15.87, 0.94, 40.6], [-10.6, 5.37, 40.42], [-3.83, 1.42, 40.2], [-6.62, 3.92, 39.84], [-13.86, 2.63, 39.7], [-1.86, 5.46, 39.14], [-9.08, 1.09, 39.01], [-11.86, 4.25, 38.65], [-5.1, 2.53, 38.43], [-15.88, 3.78, 38.24], [-7.85, 4.91, 37.97], [-13.12, 0.48, 37.78], [-3.87, 4.43, 37.57], [-1.07, 1.93, 37.2], [-9.86, 3.22, 37.07], [-5.83, 0.39, 36.51], [-14.64, 4.76, 36.38], [-11.86, 1.6, 36.01], [-2.59, 3.32, 35.8], [-7.84, 2.07, 35.61], [-15.87, 0.94, 35.34], [-10.6, 5.37, 35.15], [-3.83, 1.42, 34.94], [-6.62, 3.92, 34.57], [-13.86, 2.63, 34.43], [-1.86, 5.46, 33.88], [-9.08, 1.09, 33.75], [-11.86, 4.25, 33.38], [-5.1, 2.53, 33.17], [-15.88, 3.78, 32.98], [-7.85, 4.91, 32.71], [-13.12, 0.48, 32.52], [-3.87, 4.43, 32.31], [-1.07, 1.93, 31.93], [-9.86, 3.22, 31.8], [-5.83, 0.39, 31.24], [-14.64, 4.76, 31.12], [-11.86, 1.6, 30.75], [-2.59, 3.32, 30.54], [-7.83, 2.1, 30.23], [-15.88, 0.93, 30.08], [-10.51, 5.41, 29.95], [-3.93, 1.53, 29.6], [-6.68, 4.01, 29.15], [-13.88, 2.64, 29.32], [-2.04, 5.51, 28.64], [-9.07, 1.06, 28.4], [-11.82, 4.18, 28.3], [-5.15, 2.65, 27.76], [-0.04, 3.82, 28.05], [-7.86, 4.94, 27.24], [-12.88, 0.52, 27.48], [-3.84, 4.5, 26.8], [-1.17, 2.0, 26.82], [-9.92, 3.24, 26.59], [-14.65, 4.88, 26.43], [-11.62, 1.35, 25.53], [-2.93, 2.8, 25.32], [-15.57, 1.16, 25.28], [-13.61, 2.86, 25.09]], "largest_force_eV_per_A": 0.017}, "notes_on_the_results": {"warnings": ["Alone, the slab of MgAs₄ has states deep in its gap, as a face that isn't fully reconstructed does. Its bare levels, the dipole and the work may therefore be far from a real surface's.", "The joined cell has rearranged, moving an atom of Mg in MgAs₄ by 1.2 Å, and another search could end elsewhere."]}, "run_times": ["structure search with the learned potential PET-MAD and D3 (162 atoms): 356 s on 16 vCPUs (AMD EPYC).", "r²SCAN+rVV10 potentials and edges of a bulk crystal in our DFT code, 2 runs (2 to 20 atoms): 4 to 9 s each on 16 vCPUs (AMD EPYC).", "HSE06 band edges of a bulk crystal in our DFT code, 2 runs (2 to 20 atoms): 6 to 27 s each on 16 vCPUs (AMD EPYC).", "r²SCAN+rVV10 relaxation of a slab in our DFT code, 5 runs (72 to 162 atoms): 173 to 1,386 s each on 16 vCPUs (AMD EPYC, Intel Xeon).", "r²SCAN+rVV10 single point of a slab in our DFT code, 5 runs (72 to 162 atoms): 58 to 260 s each on 16 vCPUs (AMD EPYC, Intel Xeon)."]}